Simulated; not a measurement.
{"series": "Ordered monolayers: R = octadecyl; bare Nb(110); 5.21 molecules per nm²", "what_changes": "the head", "about": "These values are gathered from the members' own records, and the series may have further members that aren't given here. A pair of members is compared in the methods that have both. The methods disagree on it if two put it in opposite orders, each by more than any stated margin, and it's otherwise too close to tell if one is within that margin. Signs are counted likewise. A percentage is null where the mean size is within the margin. Agreement between methods doesn't show that they're right.", "quantities": [{"quantity": "the energy of the equation, per molecule, in eV", "methods_and_checks": ["Plane-wave PAW DFT in VASP 6.6.1, at 0 K with no vibrations. rev-vdW-DF2 relaxed the structures, and r²SCAN+rVV10, optB88-vdW and BEEF-vdW are single points on those. These calculations missed our marks against measured monolayers, as their changes of work function are off by 69 to 87%, mostly too negative, and their energies are unchecked. A second, harder search of 55 random layers found a packing over 0.1 eV lower for 3 of them, by up to 0.3 eV (16%). It moved their changes of work function, which depend strongly on the packing, by about 0.14 eV (12%) on average, and by up to 1.6 eV."], "members": [{"member": "R–COOH → RCOO* + ½ H₂", "note": "A carboxylate has bent over, and binds through its carbon too, with two single C–O bonds. Its dipole is unlike the upright form's.", "rev-vdW-DF2": -4.38, "r²SCAN+rVV10": -4.71, "optB88-vdW": -5.06, "BEEF-vdW": -3.27}, {"member": "R–NH₂ → RNH₂*", "rev-vdW-DF2": -2.32, "r²SCAN+rVV10": -2.39, "optB88-vdW": -2.95, "BEEF-vdW": -1.73}, {"member": "R–PO(OH)₂ → RPO₃H* + ½ H₂", "rev-vdW-DF2": -4.48, "r²SCAN+rVV10": -4.75, "optB88-vdW": -5.25, "BEEF-vdW": -3.58}, {"member": "R–SH → RS* + ½ H₂", "rev-vdW-DF2": -4.02, "r²SCAN+rVV10": -4.25, "optB88-vdW": -4.6, "BEEF-vdW": -3.4}], "agreement": {"margin": 0.1, "all methods": {"on_each_member's_sign": {"agree": 4, "disagree": 0}, "on_each_pair's_order": {"agree": 4, "disagree": 1, "too_close_to_tell": 1}}, "r²SCAN+rVV10 against rev-vdW-DF2": {"on_each_member's_sign": {"agree": 4, "disagree": 0}, "on_each_pair's_order": {"agree": 5, "disagree": 0, "too_close_to_tell": 1}, "mean_difference": -0.225, "mean_absolute_difference_as_percent_of_the_mean_size": 5.9, "mean_absolute_difference_in_changes_between_members_as_percent_of_their_mean_size": 12.0}, "optB88-vdW against rev-vdW-DF2": {"on_each_member's_sign": {"agree": 4, "disagree": 0}, "on_each_pair's_order": {"agree": 5, "disagree": 0, "too_close_to_tell": 1}, "mean_difference": -0.665, "mean_absolute_difference_as_percent_of_the_mean_size": 17.5, "mean_absolute_difference_in_changes_between_members_as_percent_of_their_mean_size": 9.1}, "BEEF-vdW against rev-vdW-DF2": {"on_each_member's_sign": {"agree": 4, "disagree": 0}, "on_each_pair's_order": {"agree": 4, "disagree": 1, "too_close_to_tell": 1}, "mean_difference": 0.805, "mean_absolute_difference_as_percent_of_the_mean_size": 21.2, "mean_absolute_difference_in_changes_between_members_as_percent_of_their_mean_size": 26.9}}}, {"quantity": "the change of work function, in eV", "methods_and_checks": ["Plane-wave PAW DFT in VASP 6.6.1, at 0 K with no vibrations. rev-vdW-DF2 relaxed the structures, and r²SCAN+rVV10, optB88-vdW and BEEF-vdW are single points on those. These calculations missed our marks against measured monolayers, as their changes of work function are off by 69 to 87%, mostly too negative, and their energies are unchecked. A second, harder search of 55 random layers found a packing over 0.1 eV lower for 3 of them, by up to 0.3 eV (16%). It moved their changes of work function, which depend strongly on the packing, by about 0.14 eV (12%) on average, and by up to 1.6 eV."], "members": [{"member": "R–COOH → RCOO* + ½ H₂", "note": "A carboxylate has bent over, and binds through its carbon too, with two single C–O bonds. Its dipole is unlike the upright form's.", "rev-vdW-DF2": -1.14, "r²SCAN+rVV10": -1.25, "optB88-vdW": -1.07, "BEEF-vdW": -0.98}, {"member": "R–NH₂ → RNH₂*", "rev-vdW-DF2": -2.75, "r²SCAN+rVV10": -2.92, "optB88-vdW": -2.75, "BEEF-vdW": -2.72}, {"member": "R–PO(OH)₂ → RPO₃H* + ½ H₂", "rev-vdW-DF2": -2.39, "r²SCAN+rVV10": -2.58, "optB88-vdW": -2.37, "BEEF-vdW": -2.28}, {"member": "R–SH → RS* + ½ H₂", "rev-vdW-DF2": -2.26, "r²SCAN+rVV10": -2.44, "optB88-vdW": -2.22, "BEEF-vdW": -2.14}], "agreement": {"margin": 0.3, "all methods": {"on_each_member's_sign": {"agree": 4, "disagree": 0}, "on_each_pair's_order": {"agree": 5, "disagree": 0, "too_close_to_tell": 1}}, "r²SCAN+rVV10 against rev-vdW-DF2": {"on_each_member's_sign": {"agree": 4, "disagree": 0}, "on_each_pair's_order": {"agree": 5, "disagree": 0, "too_close_to_tell": 1}, "mean_difference": -0.163, "mean_absolute_difference_as_percent_of_the_mean_size": 7.6, "mean_absolute_difference_in_changes_between_members_as_percent_of_their_mean_size": 5.0}, "optB88-vdW against rev-vdW-DF2": {"on_each_member's_sign": {"agree": 4, "disagree": 0}, "on_each_pair's_order": {"agree": 5, "disagree": 0, "too_close_to_tell": 1}, "mean_difference": 0.0325, "mean_absolute_difference_as_percent_of_the_mean_size": 1.5, "mean_absolute_difference_in_changes_between_members_as_percent_of_their_mean_size": 4.6}, "BEEF-vdW against rev-vdW-DF2": {"on_each_member's_sign": {"agree": 4, "disagree": 0}, "on_each_pair's_order": {"agree": 5, "disagree": 0, "too_close_to_tell": 1}, "mean_difference": 0.105, "mean_absolute_difference_as_percent_of_the_mean_size": 4.9, "mean_absolute_difference_in_changes_between_members_as_percent_of_their_mean_size": 8.1}}}]}